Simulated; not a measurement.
{"property": "segregation of a dopant, solute or vacancy to a planar fault", "host": "GaAs", "host_structure": "zinc-blende", "fault": "intrinsic stacking fault on (1 1 1)", "guest": "interstitial H, at a charge of +1", "series": ["Interstitials at the intrinsic stacking fault on (1 1 1) in zinc-blende GaAs"], "definition": "A segregation energy is that of the cell with the guest at a site, less that with it at the reference, 11.4 Å from the fault's middle. A negative one means that the fault binds the guest. The cell has a uniform background of opposite charge, and no free carriers. The record is for this charge alone, which needn't be the stable one. The fault is polar: in r²SCAN an electron's potential energy steps by +0.002 eV across it, as the height rises towards the cation face. So a positive guest lies 0.002 eV higher anywhere below the fault, until free carriers screen the step. Its energies are shifted to count from the crystal on the other side, with the repeated cell's own field taken out. Every method takes r²SCAN's step, so they agree more than they otherwise would. ", "method": "r²SCAN in VASP 6.6.1, with plane waves and PAW, in a fixed periodic cell of 192 sites, in which the faults lie 26 Å apart and the guest 13.9 Å from its images. The learned potential PET-MAD, which knows no charge, relaxed 28 starts, in the empty spheres and bonds near the fault and far from it. r²SCAN relaxed every atom from 16 starts, among them the potential's lowest forms, shaken and without symmetry. It took the PAW files As, Ga and H, and our own optimiser moved the atoms. Any Bader charges are critic2's, on VASP's grid, and any moments are within the PAW spheres. The plane waves had a cutoff of 350 eV, with Gaussian smearing of 0.01 eV, and energies are taken to zero width. The k-mesh was 2×2×1, shifted off Γ. Each final structure was run with and without spin, unless it had closed shells and a gap of over 0.4 eV, and the lower state kept. HSE06 and PBEsol repeated the main sites as single points on r²SCAN's structures, at 350 and 350 eV. The structures were scaled by 1.002 for PBEsol, which brings the pure host to that functional's own volume. HSE06 began from r²SCAN's spin, at the one k-point (¼, ¼, ¼) and with a coarser grid for the orbitals, and its energies add r²SCAN's change from those to its own mesh and grid. There is no spin–orbit coupling, and no vibration or temperature. Neighbours are listed out to 3.00 Å, or to 1.22 times the nearest one's distance if that is more. The clean fault's and the perfect crystal's values are from smaller cells, with their own meshes and cutoffs. VASP's warning BRMIX is harmless where it comes from starting a charged cell with neutral atoms' densities.", "known_errors": "No segregation energy has been checked against a measurement. Wider or longer cells moved ten guests' energies by 0.003 eV (3%) on average, and at most by 0.019. A search with about three times the starts, and harder shakes, changed one of 32 cases drawn at random by over 0.01 eV: an interstitial H, by 0.08. None of those guests had a lone pair. Any checks and tests that are quoted were made in another program, our DFT code, on like cells. On 33 cases in semiconductors, the two programs' segregation energies differed on average by 0.005 eV (2%) in r²SCAN and 0.004 (2%) in HSE06, and at most by 0.04 of 1.5 eV.", "segregation_energy_on_the_lowest_site_found_in_the_fault's_own_layers_eV": {"r2SCAN": -0.051, "HSE06": -0.053, "PBEsol": -0.054}, "agreement": "The methods agree on the sign. They span 0.003, or 6% of their mean size.", "sites": [{"height_ang": -0.04, "segregation_energy_eV": {"r2SCAN": -0.02}, "r2SCAN": {"neighbours_ang": "1 As at 1.534, 1 Ga at 1.875", "bader_charge_e": -0.3, "gap_on_a_mesh_that_misses_the_band_edges_eV": 1.37}}, {"height_ang": -1.16, "segregation_energy_eV": {"r2SCAN": 0.37}, "r2SCAN": {"neighbours_ang": "1 As at 1.524, 1 Ga at 2.558, 1 Ga at 2.708, 1 Ga at 2.713, 1 As at 2.835, 1 As at 2.842", "bader_charge_e": -0.2, "gap_on_a_mesh_that_misses_the_band_edges_eV": 1.2}}, {"height_ang": -1.57, "segregation_energy_eV": {"r2SCAN": -0.035}, "r2SCAN": {"neighbours_ang": "1 As at 1.537, 1 Ga at 1.868", "bader_charge_e": -0.3, "gap_on_a_mesh_that_misses_the_band_edges_eV": 1.5}}, {"height_ang": 1.72, "segregation_energy_eV": {"r2SCAN": -0.051, "HSE06": -0.053, "PBEsol": -0.054}, "r2SCAN": {"neighbours_ang": "1 As at 1.539, 1 Ga at 1.880", "bader_charge_e": -0.3, "gap_on_a_mesh_that_misses_the_band_edges_eV": 1.5}}, {"height_ang": 3.24, "segregation_energy_eV": {"r2SCAN": -0.004}, "r2SCAN": {"neighbours_ang": "1 As at 1.534, 1 Ga at 1.873", "bader_charge_e": -0.3, "gap_on_a_mesh_that_misses_the_band_edges_eV": 1.42}}, {"height_ang": -3.33, "segregation_energy_eV": {"r2SCAN": -0.012}, "r2SCAN": {"neighbours_ang": "1 As at 1.538, 1 Ga at 1.864", "bader_charge_e": -0.3, "gap_on_a_mesh_that_misses_the_band_edges_eV": 1.37}}, {"height_ang": -4.86, "segregation_energy_eV": {"r2SCAN": 0.012}, "r2SCAN": {"neighbours_ang": "1 As at 1.535, 1 Ga at 1.859", "bader_charge_e": -0.3, "gap_on_a_mesh_that_misses_the_band_edges_eV": 1.45}}, {"height_ang": 5.0, "segregation_energy_eV": {"r2SCAN": -0.01}, "r2SCAN": {"neighbours_ang": "1 As at 1.536, 1 Ga at 1.878", "bader_charge_e": -0.3, "gap_on_a_mesh_that_misses_the_band_edges_eV": 1.47}}, {"height_ang": 9.78, "segregation_energy_eV": {"r2SCAN": 0.006}, "r2SCAN": {"neighbours_ang": "1 As at 1.536, 1 Ga at 1.859", "bader_charge_e": -0.3, "gap_on_a_mesh_that_misses_the_band_edges_eV": 1.42}}, {"height_ang": -11.4, "role": "the reference", "stands_at_eV": 0.002, "r2SCAN": {"neighbours_ang": "1 As at 1.537, 1 Ga at 1.861", "bader_charge_e": -0.3, "gap_on_a_mesh_that_misses_the_band_edges_eV": 1.4}}, {"height_ang": 12.14, "segregation_energy_eV": {"r2SCAN": 0.515}, "r2SCAN": {"neighbours_ang": "1 As at 1.523, 1 Ga at 2.567, 1 Ga at 2.601, 1 Ga at 2.613, 1 As at 2.803, 1 As at 2.837, 1 As at 2.851", "bader_charge_e": -0.2, "gap_on_a_mesh_that_misses_the_band_edges_eV": 1.11}}, {"height_ang": 13.07, "segregation_energy_eV": {"r2SCAN": 0.006}, "r2SCAN": {"neighbours_ang": "1 As at 1.536, 1 Ga at 1.859", "bader_charge_e": -0.3, "gap_on_a_mesh_that_misses_the_band_edges_eV": 1.42}}], "clean_fault_r2SCAN": {"energy_mJ_per_m2": 51.6, "expansion_along_the_normal_ang": 0.034, "volume_for_each_site_ang3": 22.84}, "perfect_crystal_r2SCAN": {"space_group": "F-43m (216)", "unstrained_cell_to_which_the_indices_refer": {"a_ang": 5.672, "b_ang": 5.672, "c_ang": 5.672, "alpha": 90.0, "beta": 90.0, "gamma": 90.0}, "bulk_modulus_at_fixed_shape_and_sites_GPa": 74, "unstrained_gap_on_its_own_denser_mesh_eV": 0.98}, "structures_r2SCAN": {"about": "The atoms are those nearest the guest, in Å from it, with z along the fault's normal.", "cell_ang": [[12.032, -6.947, 0.0], [0.0, 13.893, 0.0], [0.0, 0.0, 26.231]], "at_a_height_of_1.72_ang": ["H 0.000 0.000 0.000", "As 0.013 -0.024 1.538", "Ga 0.016 -0.028 -1.879", "Ga 0.014 2.393 2.056", "Ga -2.081 -1.235 2.049", "Ga 2.108 -1.235 2.048", "As 0.014 2.362 -2.183", "As -2.053 -1.221 -2.183", "As 2.085 -1.222 -2.182", "As -2.002 3.452 1.162", "As 2.028 3.453 1.162", "As -4.008 -0.020 1.161", "As 4.035 -0.020 1.161", "As -1.992 -3.511 1.161", "Ga -2.021 3.452 -1.304", "As 2.018 -3.512 1.161", "Ga 2.048 3.453 -1.304", "Ga -4.017 -0.005 -1.305", "Ga 4.046 -0.005 -1.305", "Ga -1.983 -3.529 -1.305", "Ga 2.010 -3.531 -1.305"], "at_the_reference": ["H 0.000 0.000 0.000", "As -0.033 -0.007 1.537", "Ga -0.038 -0.008 -1.860", "Ga 2.060 -1.218 2.044", "Ga -0.035 2.413 2.042", "Ga -2.130 -1.218 2.035", "As 2.026 1.183 -2.186", "As -0.037 -2.390 -2.184", "As -2.101 1.184 -2.184", "As 3.982 -0.003 1.144", "As 1.977 3.470 1.143", "As 1.969 -3.490 1.144", "As -2.049 3.470 1.144", "Ga 3.991 -0.035 -1.313", "As -2.042 -3.492 1.142", "Ga 1.954 3.494 -1.313", "As -4.055 -0.004 1.143", "Ga 2.001 -3.483 -1.312", "Ga -2.027 3.495 -1.313", "Ga -2.074 -3.484 -1.314", "Ga -4.066 -0.036 -1.313"]}, "run_times": ["r²SCAN relaxation of the perfect crystal, in VASP (2 atoms): 119 s on 16 vCPUs (AMD EPYC).", "r²SCAN relaxation of a fault, with single points of it and of the perfect crystal, in VASP, 2 runs (16 to 28 atoms): 490 to 1,175 s each on 32 vCPUs (AMD EPYC).", "a search of a guest's sites and forms on the learned potential PET-MAD (192 atoms): 241 s on 16 vCPUs (AMD EPYC).", "r²SCAN runs of the wide cell without a guest, in VASP, 2 runs (192 atoms): 775 to 1,644 s each on 32 vCPUs (AMD EPYC).", "r²SCAN relaxation and single point of a guest at one site, in VASP, 16 runs (193 atoms): 1,793 to 9,177 s each on 32 vCPUs (AMD EPYC, Intel Xeon).", "HSE06 single points on r²SCAN's structures, in VASP, 2 runs (193 atoms): 2,398 to 2,604 s each on 32 vCPUs (Intel Xeon).", "PBEsol search for the perfect crystal's volume, in VASP (2 atoms): 22 s on 16 vCPUs (Intel Xeon).", "PBEsol single points on r²SCAN's structures, in VASP, 2 runs (193 atoms): 242 to 308 s each on 32 vCPUs (AMD EPYC)."]}